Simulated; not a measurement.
{"material": "LiB", "structure_type": "space group P6_3/mmc", "space_group": "P6_3/mmc (194)", "method": "Plane-wave PAW DFT, on a perfect, fully ordered crystal. r²SCAN, PBEsol and RPBE each relaxed it at 0 K within its space group, and searched its primitive cell for a lower electronic or magnetic state. Each keeps its own lattice. The main method is r²SCAN, whose lattice and moments any further method takes, with no such search. Spin–orbit coupling is left out unless it's named. The values are thermal means at 295 K over the interpolated bands' Fermi surface, of both spins. ρλ is the resistivity times the mean free path if every state has the same path, and at equal specularity and reflection a lower one usually means that walls and grain boundaries cost less. Its mean is that of the mean conductivity. The ballistic conductance is per area of the named plane. Sheets are counted in the double-zone scheme where the space group sticks bands together. These values have no lab check of their own.", "conventional_cell_by_method": {"r²SCAN": {"a_A": 4.0231, "c_A": 3.0998}, "PBEsol": {"a_A": 3.9874, "c_A": 3.1062}, "RPBE": {"a_A": 4.0674, "c_A": 3.1292}}, "primitive_cell_in_r²SCAN": {"vectors_A": [[4.0231, 0.0, 0.0], [-2.0115, 3.4841, 0.0], [0.0, 0.0, 3.0998]], "fractional_sites": [["Li", 0.3333, 0.6667, 0.25], ["Li", 0.6667, 0.3333, 0.75], ["B", 0.0, 0.0, 0.25], ["B", 0.0, 0.0, 0.75]]}, "doubts": ["Some of these results are doubtful; see the notes after them."], "by_method": {"r²SCAN": {"rho_lambda_1e-16_ohm_m2": {"along a": 61.9, "along c": 7.21, "mean": 17.5}, "ballistic_conductance_1e15_S_m2": {"(0001)": 0.76, "(10-10)": 0.205, "(11-20)": 0.209, "(10-11)": 0.574, "mean over all planes": 0.427}, "area_of_both_spins_per_A2": 17.4, "mean_speed_1e5_m_s": 8.58, "states_per_eV_and_atom": 0.177}, "PBEsol": {"rho_lambda_1e-16_ohm_m2": {"along a": 54.5, "along c": 7.43, "mean": 17.5}, "ballistic_conductance_1e15_S_m2": {"(0001)": 0.747, "(10-10)": 0.219, "(11-20)": 0.223, "(10-11)": 0.563, "mean over all planes": 0.428}, "area_of_both_spins_per_A2": 17.4, "mean_speed_1e5_m_s": 8.07, "states_per_eV_and_atom": 0.189}, "RPBE": {"rho_lambda_1e-16_ohm_m2": {"along a": 60.8, "along c": 7.45, "mean": 18.0}, "ballistic_conductance_1e15_S_m2": {"(0001)": 0.739, "(10-10)": 0.205, "(11-20)": 0.209, "(10-11)": 0.559, "mean over all planes": 0.418}, "area_of_both_spins_per_A2": 17.0, "mean_speed_1e5_m_s": 7.98, "states_per_eV_and_atom": 0.191}, "r²SCAN with spin–orbit coupling": {"rho_lambda_1e-16_ohm_m2": {"along a": 61.9, "along c": 7.23, "mean": 17.6}, "ballistic_conductance_1e15_S_m2": {"(0001)": 0.759, "(10-10)": 0.205, "(11-20)": 0.209, "(10-11)": 0.573, "mean over all planes": 0.427}, "area_of_both_spins_per_A2": 17.4, "mean_speed_1e5_m_s": 8.58, "states_per_eV_and_atom": 0.177}, "LAK": {"rho_lambda_1e-16_ohm_m2": {"along a": 66.0, "along c": 7.14, "mean": 17.6}, "ballistic_conductance_1e15_S_m2": {"(0001)": 0.764, "(10-10)": 0.197, "(11-20)": 0.201, "(10-11)": 0.576, "mean over all planes": 0.426}, "area_of_both_spins_per_A2": 17.4, "mean_speed_1e5_m_s": 8.72, "states_per_eV_and_atom": 0.173}, "TASK": {"rho_lambda_1e-16_ohm_m2": {"along a": 72.4, "along c": 6.78, "mean": 17.1}, "ballistic_conductance_1e15_S_m2": {"(0001)": 0.796, "(10-10)": 0.191, "(11-20)": 0.195, "(10-11)": 0.599, "mean over all planes": 0.438}, "area_of_both_spins_per_A2": 17.8, "mean_speed_1e5_m_s": 9.42, "states_per_eV_and_atom": 0.158}, "HSE06": {"rho_lambda_1e-16_ohm_m2": {"along a": 61.1, "along c": 7.6, "mean": 18.3}, "ballistic_conductance_1e15_S_m2": {"(0001)": 0.726, "(10-10)": 0.201, "(11-20)": 0.205, "(10-11)": 0.549, "mean over all planes": 0.411}, "area_of_both_spins_per_A2": 16.8, "mean_speed_1e5_m_s": 9.47, "states_per_eV_and_atom": 0.16}}, "mean_rho_lambda": {"range_across_methods_as_percent_of_their_mean": 6.3, "over_copper's_in_the_same_functional": {"r²SCAN": 2.67, "PBEsol": 2.69, "RPBE": 2.59, "r²SCAN with spin–orbit coupling": 2.67, "LAK": 2.67, "TASK": 2.61, "HSE06": 2.77}}, "sheets_in_r²SCAN_at_0_K_with_at_least_1_percent_of_the_area": [{"copies": 2, "form": "open", "percent_of_the_area": 66.0, "mean_speed_1e5_m_s": 7.03}, {"copies": 2, "form": "closed, around holes", "percent_of_the_area": 34.0, "mean_speed_1e5_m_s": 10.8}], "percent_of_the_projected_states_within_0.1_eV_of_the_Fermi_level_in_r²SCAN": {"Li s": 6, "Li p": 4, "B p": 90}, "notes_on_the_results": {"doubts": ["Its lattice has imaginary harmonic phonons at 295 K in r²SCAN, PBEsol and RPBE, of up to 13i meV. Whether the real crystal keeps this structure wasn't calculated."]}, "run_times": ["r²SCAN relaxation of the crystal, with a search for lower electronic states, in the DFT code (4 atoms): 19 s on 32 vCPUs (AMD EPYC 9755).", "PBEsol relaxation of the crystal, with a search for lower electronic states, in the DFT code (4 atoms): 17 s on 32 vCPUs (AMD EPYC).", "RPBE relaxation of the crystal, with a search for lower electronic states, in the DFT code (4 atoms): 23 s on 32 vCPUs (AMD EPYC 9755).", "r²SCAN Fermi surface, in the DFT code (4 atoms): 13 s on 16 vCPUs (AMD EPYC 9755).", "PBEsol Fermi surface, in the DFT code (4 atoms): 6 s on 16 vCPUs (Intel Xeon).", "RPBE Fermi surface, in the DFT code (4 atoms): 11 s on 16 vCPUs (Intel Xeon).", "r²SCAN with spin–orbit coupling Fermi surface, in the DFT code (4 atoms): 5 s on 16 vCPUs (AMD EPYC).", "LAK Fermi surface, in the DFT code (4 atoms): 9 s on 16 vCPUs (AMD EPYC 9755).", "TASK Fermi surface, in the DFT code (4 atoms): 5 s on 16 vCPUs (AMD EPYC).", "HSE06 Fermi surface, in the DFT code (4 atoms): 8 s on 16 vCPUs (AMD EPYC)."]}